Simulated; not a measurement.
{"material": "F-43m TbNiSb(100) on I-42m Cu₂CdSnTe₄(001)", "family": "junctions of semiconductors and insulators", "design": {"substrate": "Cu2CdSnTe4", "film": "TbNiSb", "fit": 1}, "method": "One abrupt interface between two stoichiometric slabs in vacuum, at 0 K, with the film strained to the substrate. Indices are on the axes of each space group's standard setting. Each crystal was relaxed beforehand in r²SCAN+rVV10 in VASP. The learned potential PET-MAD ranked its faces and endings, and with D3 chose the arrangement, and but for magnetic metals and some other magnets set the film's thinning and inner displacements and each slab's far face, which DFT holds as they are. r²SCAN+rVV10 in our DFT code (PAW, 480 eV, dipole correction) relaxed up to 6 Å on each side of the interface, and the same atoms of each slab alone, for up to three pairs of endings. The values are those of the pair with the highest work of separation less the cost of its two cuts, which is the potential's less what the bare slabs gain in DFT. Band edges are those of the unstrained bulk crystals in HSE06, plus any spin–orbit shift from r²SCAN in VASP, lined up by the atoms' potentials in each slab's middle, and followed to the interface along any field there.", "check_against_measurements": {"summary": "The valence offsets were compared with published measurements on 103 pairs, whatever face was measured, and the conduction offsets on 40, many of them derived from measured gaps. They were 0.91 and 0.93 eV off (root mean square). Half of the valence offsets were within 0.38 eV, but 19 missed by over 1 eV, and the worst by 3.9 eV. Sorted afterwards, those with a face that is said to be made neutral by a partly filled plane, or with a warning of a field, did no better than predicting no change, and those with a gap of over 6 eV were about 1.2 eV off. The work and the dipole are unchecked. About a fifth of the library was added after this comparison: most of its magnets, ordered alloys and semimetals, every crystal of over 24 atoms, and those with Pr, Nd or a noble gas.", "properties": {"valence offset": {"bar": "missed, with a mean error in a change of 0.92 eV, against a bar of 0.35 and 1.76 for predicting no change", "least_change_taken_as_resolved": "0.95 eV"}, "conduction offset": {"bar": "missed, with a mean error in a change of 0.70 eV, against a bar of 0.35 and 1.42 for predicting no change", "least_change_taken_as_resolved": "0.95 eV"}}}, "warnings": ["Spin–orbit coupling may close or invert Cu₂CdSnTe₄'s gap, which these edges don't allow for, so they may be out by a few tenths of an eV.", "The 4f electrons of Tb are held in the core, as for a trivalent atom, by pslibrary's PAW files with an added f projector that was set by agreement with VASP.", "Nothing tests how far the two crystals would react in time, or whether this interface could be grown. Other faces, endings or oxygen contents can give very different values."], "caution": "Some of these results are doubtful; see the notes after them.", "substrate": {"formula": "Cu2CdSnTe4", "space_group": "I-42m", "lattice_lengths_A": [6.214, 6.214, 12.35], "face": "(001)", "cells_in_the_ending": 1, "outer_planes_before_relaxing": "Cu, Te₂ at 1.3 Å (the cut goes through a plane of Cu₂, and leaves it partly filled, with Cu)", "on_the_relaxed_bare_face": "each element's outermost atom lies at a depth of 0.0 Å for Te, 0.0 Å for Cu, 1.7 Å for Cd and 1.8 Å for Sn", "hse06_gap_eV": 0.51, "r2scan_rvv10_gap_without_spin_orbit_coupling_eV": 0.17, "spin_orbit_coupling_included": true, "bare_ionisation_energy_eV": 4.87, "bare_electron_affinity_eV": 4.36}, "film": {"formula": "TbNiSb", "space_group": "F-43m", "lattice_lengths_A": [6.316, 6.316, 6.316], "face": "(100)", "cells_in_the_ending": 2, "outer_planes_before_relaxing": "Ni, Tb₂Sb₂ at 1.6 Å", "on_the_relaxed_bare_face": "each element's outermost atom lies at a depth of 0.0 Å for Ni, 1.2 Å for Sb and 1.2 Å for Tb", "note": "The lattice lengths are the unstrained crystal's, and the bare levels the strained film's.", "hse06_gap_eV": 0.45, "r2scan_rvv10_gap_without_spin_orbit_coupling_eV": 0.43, "spin_orbit_coupling_included": true, "bare_ionisation_energy_eV": 3.79, "bare_electron_affinity_eV": 3.34}, "fit": "2 cells of TbNiSb(100) on 1 of Cu₂CdSnTe₄(001), with [001] along [100], in 38.6 Å² and 74 atoms; the film is strained by −1.6% and −1.6% in the plane and +0.9% along its normal", "values": {"valence_offset_eV": 0.3, "conduction_offset_eV": 0.24, "work_of_separation_J_per_m2": 1.67, "shortest_distance_across_A": 2.58, "interface_dipole_eV": -0.78, "alignment": "staggered (type II), with the lower conduction edge in Cu₂CdSnTe₄ and the higher valence edge in TbNiSb"}, "standard_errors": {}, "definitions": {"valence_offset_eV": "The film's valence edge less the substrate's.", "conduction_offset_eV": "The film's conduction edge less the substrate's.", "work_of_separation_J_per_m2": "The energy to part the interface into two relaxed slabs, with the film still strained.", "shortest_distance_across_A": "The shortest distance between an atom of the substrate and one of the film.", "interface_dipole_eV": "How far joining raises the film's levels against the substrate's, from where a common vacuum level puts them."}, "search": ["the learned potential PET-MAD, with D3's dispersion, relaxed 32 placings, and has a work of separation of 1.68 J/m² for this one", "Cu₂CdSnTe₄ ends, before relaxing and in one cell of its face, in Cu, Te₂ at 1.3 Å (the cut goes through a plane of Cu₂, and leaves it partly filled, with Cu)", "TbNiSb(100) is made neutral by a partly filled outer plane, and ends, before relaxing and in 2 cells of its face, in Ni, Tb₂Sb₂ at 1.6 Å", "the potential has no spin, and was given Y in place of Tb"], "other_endings": [], "bonding": "shortest distance across 2.58 Å (Ni–Te, the film's atom first); contacts within 1.17 times their covalent radii and 0.7 Å of both atoms' shortest: Ni–Te 5.2 per nm² at 2.58 Å, Sb–Cu 5.2 per nm² at 2.80 Å, Tb–Cu 5.2 per nm² at 2.82 Å, Tb–Te 5.2 per nm² at 3.08 Å", "structure": {"cell_A": [[6.214, 0.0, 0.0], [0.0, 6.214, 0.0], [0.0, 0.0, 60.48]], "symbols": "Cu Te Te Cd Sn Te Te Cu Cu Te Te Cd Sn Te Te Cu Cu Te Te Cd Sn Te Te Cu Cu Te Te Cd Sn Te Te Cu Ni Tb Sb Tb Sb Ni Ni Tb Sb Tb Sb Ni Ni Tb Sb Tb Sb Ni Ni Tb Sb Tb Sb Ni Ni Tb Sb Tb Sb Ni Ni Tb Sb Tb Sb Ni Ni Tb Sb Tb Sb Ni", "substrate_atoms": 32, "positions_from_the_learned_potential_A": [[3.11, 0.03, 7.56], [4.88, 1.68, 7.55], [1.37, 4.56, 7.55], [3.1, 3.1, 9.26], [6.21, 6.21, 9.33], [1.55, 1.54, 11.07], [4.66, 4.67, 11.07], [0.0, 3.11, 12.39], [3.11, 0.0, 12.39], [1.57, 4.65, 13.73], [4.65, 1.57, 13.73], [0.0, 0.0, 15.48], [3.11, 3.11, 15.48], [4.65, 4.65, 17.23], [1.57, 1.57, 17.23], [3.11, 0.0, 18.57], [0.0, 3.11, 18.57], [4.67, 1.54, 19.9], [1.54, 4.67, 19.9], [3.11, 3.11, 21.66], [0.0, 0.0, 21.66], [1.54, 1.54, 23.41], [4.67, 4.67, 23.41], [0.0, 3.11, 24.74], [3.11, 0.0, 24.74], [1.59, 4.62, 26.08], [4.64, 1.58, 26.08], [6.2, 6.19, 27.74], [3.1, 3.08, 27.89], [4.64, 4.75, 29.6], [1.57, 1.4, 29.6], [6.21, 3.07, 30.86], [6.21, 6.17, 52.93], [1.61, 1.56, 51.69], [4.67, 1.5, 51.72], [4.6, 4.56, 51.69], [1.55, 4.62, 51.73], [6.21, 3.06, 50.11], [3.11, 6.17, 50.11], [1.55, 4.62, 48.53], [4.65, 4.61, 48.53], [4.66, 1.5, 48.53], [1.56, 1.51, 48.53], [6.21, 6.16, 46.96], [3.1, 3.06, 46.96], [1.55, 1.5, 45.36], [4.66, 1.5, 45.36], [4.66, 4.61, 45.36], [1.55, 4.61, 45.36], [6.21, 3.06, 43.77], [3.1, 6.16, 43.77], [1.55, 4.61, 42.18], [4.66, 4.61, 42.18], [4.66, 1.5, 42.18], [1.55, 1.5, 42.18], [6.21, 6.16, 40.58], [3.1, 3.06, 40.58], [1.55, 1.5, 38.99], [4.66, 1.5, 38.99], [4.66, 4.61, 38.99], [1.55, 4.61, 38.99], [6.21, 3.06, 37.39], [3.1, 6.16, 37.39], [1.55, 4.61, 35.8], [4.65, 4.62, 35.83], [4.66, 1.51, 35.8], [1.55, 1.51, 35.83], [6.21, 6.17, 34.24], [3.1, 3.06, 34.24], [1.54, 1.53, 32.69], [4.64, 1.49, 32.58], [4.65, 4.6, 32.69], [1.55, 4.64, 32.58], [3.1, 6.17, 31.08]], "relaxed_positions_A": [[3.11, 0.03, 7.56], [4.88, 1.68, 7.55], [1.37, 4.56, 7.55], [3.1, 3.1, 9.26], [6.21, 6.21, 9.33], [1.55, 1.54, 11.07], [4.66, 4.67, 11.07], [0.0, 3.11, 12.39], [3.11, 0.0, 12.39], [1.57, 4.65, 13.73], [4.65, 1.57, 13.73], [0.0, 0.0, 15.48], [3.11, 3.11, 15.48], [4.65, 4.65, 17.23], [1.57, 1.57, 17.23], [3.11, 0.0, 18.57], [0.0, 3.11, 18.57], [4.67, 1.54, 19.9], [1.54, 4.67, 19.9], [3.11, 3.11, 21.66], [0.0, 0.0, 21.66], [1.54, 1.54, 23.41], [4.67, 4.67, 23.41], [0.0, 3.11, 24.74], [3.11, 0.0, 24.74], [1.59, 4.62, 26.07], [4.63, 1.58, 26.07], [6.2, 6.19, 27.72], [3.1, 3.09, 27.91], [4.65, 4.77, 29.61], [1.56, 1.37, 29.62], [6.21, 3.07, 30.9], [6.21, 6.18, 52.95], [1.61, 1.57, 51.71], [4.67, 1.51, 51.74], [4.6, 4.57, 51.71], [1.54, 4.63, 51.74], [6.21, 3.07, 50.12], [3.1, 6.17, 50.12], [1.55, 4.62, 48.55], [4.65, 4.61, 48.55], [4.66, 1.51, 48.55], [1.55, 1.52, 48.55], [6.21, 6.17, 46.97], [3.1, 3.07, 46.97], [1.55, 1.51, 45.38], [4.66, 1.51, 45.38], [4.66, 4.62, 45.38], [1.55, 4.62, 45.38], [6.21, 3.07, 43.79], [3.1, 6.17, 43.79], [1.55, 4.62, 42.19], [4.66, 4.62, 42.19], [4.66, 1.51, 42.19], [1.55, 1.51, 42.19], [6.21, 6.17, 40.6], [3.1, 3.07, 40.6], [1.55, 1.51, 39.0], [4.66, 1.51, 39.0], [4.66, 4.62, 39.0], [1.55, 4.62, 39.0], [6.21, 3.07, 37.41], [3.1, 6.17, 37.41], [1.55, 4.62, 35.81], [4.66, 4.62, 35.84], [4.66, 1.51, 35.81], [1.55, 1.51, 35.84], [6.21, 6.17, 34.24], [3.1, 3.07, 34.26], [1.54, 1.54, 32.69], [4.64, 1.49, 32.6], [4.66, 4.6, 32.69], [1.56, 4.65, 32.6], [3.1, 6.18, 31.12]], "largest_force_eV_per_A": 0.02}, "notes_on_the_results": {"known_limit": "Where our DFT code holds a lanthanide's 4f shell in the core, it uses pslibrary's PAW files with an added f projector. That projector was set by agreement with VASP, so a repeat in VASP isn't wholly independent. Our DFT code often warns that a k-mesh, which is shifted off Γ, lacks the crystal's symmetry. For 107 bulk crystals with that warning, the HSE06 gaps were within 0.1 eV of VASP's. Its effect on the slabs is untested. ", "warnings": ["Cu₂CdSnTe₄'s bare levels, and so the dipole, are those of its partly filled plane, and may be far from a real surface's. So may the line-up, where the crystals hardly bond.", "Alone, the slab of TbNiSb has states deep in its gap, as a face that isn't fully reconstructed does. Its bare levels, the dipole and the work may therefore be far from a real surface's, and so may the line-up where the crystals hardly bond.", "The joined cell has next to no gap in r²SCAN, so the offsets depend on how the states there are filled.", "Alone, the slab of Cu₂CdSnTe₄ has rearranged, moving an atom of Cu by 1.3 Å. Its bare levels are that slab's, and the work is measured against it."]}, "run_times": ["structure search with the learned potential PET-MAD and D3 (74 atoms): 144 s on 16 vCPUs (AMD EPYC).", "r²SCAN+rVV10 potentials and edges of a bulk crystal in our DFT code, 2 runs (3 to 8 atoms): 6 to 8 s each on 16 vCPUs (AMD EPYC).", "HSE06 band edges of a bulk crystal in our DFT code (8 atoms): 22 s on 16 vCPUs (Intel Xeon).", "HSE06 band edges of a bulk crystal in our DFT code (3 atoms): 18 s on 16 vCPUs (AMD EPYC).", "r²SCAN+rVV10 relaxation of a slab in our DFT code, 3 runs (32 to 74 atoms): 49 to 545 s each on 16 vCPUs (AMD EPYC, Intel Xeon).", "r²SCAN+rVV10 single point of a slab in our DFT code, 3 runs (32 to 74 atoms): 20 to 250 s each on 16 vCPUs (AMD EPYC, Intel Xeon)."]}